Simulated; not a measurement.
{"material": "amorphous La₃₇Si₃₆Sc₂₇ oxynitride with 31% N", "family": "silicate, aluminate and oxynitride glasses", "design": {"Al": 0, "Mg": 0, "Sr": 0, "La": 37, "Y": 0, "Sc": 27, "Ta": 0, "Ti": 0, "nitrogen": 31}, "nominal_atomic_percent": {"La": 15.07, "Si": 14.67, "Sc": 11.0, "O": 40.89, "N": 18.37}, "method": "One small cell of this glass, which a learned potential quenched from the melt. r²SCAN in the DFT code relaxed the atoms without spin, in a cell whose volume the potential had set, and HSE06 was run on the result. A gap lies between a cell's highest filled and lowest empty levels at Γ, so tail and defect states count. The formation energy is from the elements' crystals and O₂ and N₂ molecules, with no correction. The quench is many orders of magnitude faster than any real melt's, and the glass has no hydrogen or pores, so a deposited film may be denser or lighter. This composition may crystallise, unmix or lose nitrogen when it is really melted.", "check_against_measurements": "None of these values has been checked against measurements.", "atoms_in_the_cell": {"La": 12, "N": 14, "O": 31, "Sc": 8, "Si": 11}, "shows_crystalline_order": false, "formation_energy_ev_per_atom": -2.823, "r2scan_gap_ev": 3.111, "hse06_gap_ev": 4.03, "relaxation": {"converged": true, "steps": 12, "energy_change_ev": -0.19, "largest_force_left_ev_per_angstrom": 0.027}, "structure_from_the_learned_potential": {"cubic_cell_side_angstrom": 10.243, "positions_angstrom": {"La": [[7.586, 8.441, 7.038], [3.653, 0.412, 7.26], [8.643, 0.833, 9.889], [9.567, 8.58, 2.947], [5.739, 9.084, 0.877], [1.999, 8.455, 10.093], [4.85, 3.073, 2.982], [1.734, 3.493, 5.228], [5.123, 4.517, 6.391], [9.229, 4.344, 8.169], [8.724, 4.774, 1.542], [2.699, 0.031, 3.693]], "N": [[7.527, 8.77, 9.468], [9.946, 1.085, 1.843], [2.331, 5.762, 10.142], [2.986, 2.014, 8.919], [3.212, 4.754, 2.247], [5.308, 5.039, 8.876], [3.166, 6.219, 7.482], [1.196, 3.233, 0.591], [6.231, 8.131, 4.498], [6.003, 0.285, 6.279], [2.352, 0.65, 1.13], [5.561, 7.2, 6.983], [1.348, 4.066, 8.031], [8.745, 0.356, 4.341]], "O": [[4.266, 6.302, 4.669], [4.192, 10.068, 9.717], [6.069, 4.692, 1.474], [7.424, 0.404, 2.055], [8.173, 2.842, 3.124], [3.506, 8.604, 5.539], [8.768, 5.579, 6.25], [6.331, 4.662, 4.319], [2.019, 9.092, 7.946], [7.14, 2.955, 6.473], [8.887, 5.922, 3.817], [9.766, 2.996, 5.724], [3.937, 2.952, 5.27], [8.378, 0.662, 7.375], [9.836, 7.936, 5.5], [1.675, 8.274, 2.916], [8.672, 6.145, 9.777], [9.872, 8.415, 0.526], [4.5, 7.485, 9.638], [4.767, 2.148, 0.748], [8.067, 3.281, 10.035], [1.642, 0.912, 5.703], [6.338, 1.745, 8.635], [0.167, 1.852, 8.722], [1.798, 2.285, 3.157], [4.573, 7.238, 2.112], [0.695, 6.64, 8.091], [7.719, 7.374, 1.64], [1.121, 5.953, 5.05], [0.684, 5.512, 2.068], [4.84, 0.597, 3.293]], "Sc": [[4.419, 5.754, 0.662], [8.124, 3.93, 4.897], [1.763, 7.633, 6.637], [9.883, 1.019, 5.984], [6.474, 10.178, 4.288], [6.036, 3.398, 9.871], [6.134, 6.451, 3.235], [2.684, 6.517, 3.3]], "Si": [[4.657, 6.556, 8.296], [1.22, 1.828, 1.671], [9.743, 6.333, 5.16], [6.894, 1.427, 7.131], [1.838, 4.746, 1.198], [3.564, 1.232, 0.063], [1.928, 5.589, 8.485], [1.493, 2.747, 9.104], [8.626, 1.26, 2.879], [8.449, 7.66, 0.103], [4.877, 7.648, 5.469]]}}, "structure_relaxed_by_dft": {"cubic_cell_side_angstrom": 10.243, "positions_angstrom": {"La": [[7.58, 8.512, 7.041], [3.615, 0.397, 7.205], [8.699, 0.871, 9.894], [9.561, 8.533, 2.922], [5.756, 9.124, 0.854], [1.988, 8.478, 10.128], [4.8, 3.079, 2.942], [1.699, 3.502, 5.106], [5.111, 4.533, 6.404], [9.272, 4.434, 8.229], [8.563, 4.757, 1.604], [2.722, 10.239, 3.63]], "N": [[7.528, 8.784, 9.453], [9.976, 1.146, 1.856], [2.297, 5.778, 10.185], [3.024, 2.002, 8.844], [3.131, 4.811, 2.291], [5.281, 5.057, 8.881], [3.151, 6.272, 7.535], [1.294, 3.19, 0.529], [6.221, 8.176, 4.555], [6.002, 0.304, 6.296], [2.35, 0.604, 1.051], [5.544, 7.266, 7.032], [1.374, 4.076, 8.019], [8.762, 0.298, 4.354]], "O": [[4.34, 6.302, 4.704], [4.208, 10.056, 9.649], [5.991, 4.613, 1.432], [7.483, 0.342, 2.059], [8.096, 2.765, 3.178], [3.463, 8.579, 5.518], [8.842, 5.444, 6.133], [6.439, 4.716, 4.297], [1.92, 9.123, 7.945], [7.104, 2.937, 6.519], [8.891, 6.308, 3.773], [9.79, 2.872, 5.655], [3.912, 3.028, 5.27], [8.397, 0.658, 7.377], [9.866, 7.937, 5.695], [1.705, 8.223, 2.812], [8.651, 6.141, 9.806], [9.841, 8.409, 0.536], [4.486, 7.471, 9.709], [4.744, 2.127, 0.723], [8.076, 3.312, 10.06], [1.671, 0.909, 5.634], [6.394, 1.7, 8.689], [0.197, 1.839, 8.67], [1.946, 2.265, 3.077], [4.604, 7.239, 2.161], [0.658, 6.593, 8.108], [7.631, 7.385, 1.611], [1.118, 5.984, 4.996], [0.511, 5.324, 2.044], [4.877, 0.599, 3.302]], "Sc": [[4.398, 5.754, 0.705], [8.096, 3.774, 4.974], [1.704, 7.642, 6.685], [9.938, 0.953, 6.007], [6.48, 10.194, 4.308], [6.025, 3.397, 9.858], [6.184, 6.532, 3.323], [2.786, 6.564, 3.32]], "Si": [[4.651, 6.594, 8.332], [1.268, 1.823, 1.624], [9.757, 6.39, 5.155], [6.908, 1.402, 7.176], [1.772, 4.734, 1.205], [3.567, 1.214, 10.238], [1.933, 5.592, 8.516], [1.53, 2.734, 9.051], [8.656, 1.218, 2.902], [8.417, 7.661, 0.103], [4.866, 7.68, 5.515]]}}, "run_times": ["a learned potential's quench at 7 K/ps in LAMMPS, 4 melts to a run, 4 runs (400 atoms): 3,536 to 3,574 s each on 4 vCPUs (AMD EPYC).", "a learned potential's quench of 6 small cells in LAMMPS (81 atoms): 215 s on 4 vCPUs (AMD EPYC).", "r²SCAN relaxation, 6 runs (76 to 81 atoms): 52 to 103 s each on 16 vCPUs (AMD EPYC, Intel Xeon).", "r²SCAN single point, 6 runs (76 to 81 atoms): 6 to 14 s each on 16 vCPUs (AMD EPYC).", "HSE06 single point, 6 runs (76 to 81 atoms): 17 to 33 s each on 16 vCPUs (AMD EPYC, Intel Xeon)."]}